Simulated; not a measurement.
{"title": "Ordered monolayers of R–NH₂ (R = butyl) on bare Mo(110)", "method": "Plane-wave PAW DFT in VASP 6.6.1, at 0 K with no vibrations. rev-vdW-DF2 relaxed the structures, and r²SCAN+rVV10, optB88-vdW and BEEF-vdW are single points on those. The three vdW-DFs use VASP's recommended PAW datasets at 500 eV, and r²SCAN+rVV10 harder ones at 600 eV. The single points have real-space projectors, a dipole correction and on a metal a finer mesh of k-points than the relaxations. Smearing is Gaussian, of 0.15 eV on a metal and otherwise 0.03, and energies are extrapolated to none. At each density, rigid molecules with extended chains were packed from random starts, the learned potential PET-MAD-S with D3 relaxed and varied the best of those, and DFT relaxed the lowest few. The free molecule is the lowest of up to four conformers, with its chain extended.", "known_errors": "This kind of calculation missed our marks against measured monolayers, each of which was compared at its measured density, or else at the one with the lowest energy per molecule. For 33 layers the change of work function was off by 0.5 to 0.6 eV (69 to 87%, by the functional), mostly too negative, which is about as poor as guessing one value. Only 8 of those were measured from a clean face, and there rev-vdW-DF2 was off by 0.4 eV (56%). The tilts of 22 were off by 23° (109%), mostly too large. The thicknesses of 13 were off by 18%, and the densities of 18 by 19%, both mostly too small. The energies are unchecked. A second, harder search of 55 random layers found a packing over 0.1 eV lower for 3 of them, by up to 0.3 eV (16%). It moved their changes of work function, which depend strongly on the packing, by about 0.14 eV (12%) on average, and by up to 1.6 eV. Finer k-points moved 16 layers' energies by at most 0.02 eV (0.3% on average). The layer is a perfect crystal with at most three molecules in its cell, on a flat face. So small a cell can space the heads unevenly, which overstates a layer's crowding. A real layer has disordered chains, domains and pinholes, and may rebuild the face, as thiolates do on Cu, Ag and Au by binding adatoms. The search started from the stated form of the head, with acidic protons free to move, so another form may be lower. No barrier to forming the layer, or to its falling apart, was calculated. The energies leave out the entropy that a gas loses on binding, and any solvent, so they don't by themselves say which density forms. ", "face": {"name": "bare Mo(110)", "made": "The slab was cut from the bulk crystal, with 4 atomic layers. The lowest 2 are held at the bulk's places. It keeps the lattice constants of r²SCAN+rVV10, and was relaxed again in each layer's own cell."}, "molecule": {"formula": "C₄H₁₁N", "smiles": "NCCCC", "R": "butyl"}, "equation": "R–NH₂ → RNH₂*", "notation": "* marks what is on the face, and a negative energy is downhill from the clean face and the gas. A tilt is from the face's normal, and the thickness runs from the clean face's highest atom to each molecule's highest, both other than H, and is averaged over the cell's molecules. The change of work function is that of the vacuum level over the face, against that under the slab.", "layers": [{"molecules_per_nm²": 4.77, "area_per_molecule_Å²": 21.0, "molecules_in_the_cell": 1, "k_points": "9×10", "energy_of_the_equation_per_molecule_eV": {"rev-vdW-DF2": -1.3, "r²SCAN+rVV10": -1.35, "optB88-vdW": -1.42, "BEEF-vdW": -0.92}, "energy_per_area_in_rev-vdW-DF2_eV_per_nm²": -6.2, "change_of_work_function_eV": {"rev-vdW-DF2": -2.64, "r²SCAN+rVV10": -2.76, "optB88-vdW": -2.64, "BEEF-vdW": -2.57}, "work_function_of_the_clean_slab_eV": {"rev-vdW-DF2": 4.83, "r²SCAN+rVV10": 4.76, "optB88-vdW": 4.84, "BEEF-vdW": 4.79}, "tilt_of_each_tail_degrees": [36], "thickness_Å": 6.7, "gauche_bonds_within_the_cell's_tails": 0, "each_molecule's_bonds_to_the_face_Å": ["N–Mo 2.31"], "packings_relaxed_with_the_potential": 59, "DFT's_other_packings_above_it_eV_per_molecule": [0.02, 0.07]}, {"molecules_per_nm²": 4.09, "area_per_molecule_Å²": 24.5, "molecules_in_the_cell": 2, "k_points": "5×8", "energy_of_the_equation_per_molecule_eV": {"rev-vdW-DF2": -1.3, "r²SCAN+rVV10": -1.36, "optB88-vdW": -1.42, "BEEF-vdW": -0.91}, "energy_per_area_in_rev-vdW-DF2_eV_per_nm²": -5.3, "change_of_work_function_eV": {"rev-vdW-DF2": -2.5, "r²SCAN+rVV10": -2.61, "optB88-vdW": -2.5, "BEEF-vdW": -2.44}, "work_function_of_the_clean_slab_eV": {"rev-vdW-DF2": 4.84, "r²SCAN+rVV10": 4.77, "optB88-vdW": 4.85, "BEEF-vdW": 4.79}, "tilt_of_each_tail_degrees": [63, 29], "thickness_Å": 5.9, "gauche_bonds_within_the_cell's_tails": 0, "each_molecule's_bonds_to_the_face_Å": ["N–Mo 2.33", "N–Mo 2.32"], "packings_relaxed_with_the_potential": 78, "DFT's_other_packings_above_it_eV_per_molecule": [0.02, 0.04]}, {"molecules_per_nm²": 3.58, "area_per_molecule_Å²": 28.0, "molecules_in_the_cell": 1, "k_points": "8×8", "energy_of_the_equation_per_molecule_eV": {"rev-vdW-DF2": -1.39, "r²SCAN+rVV10": -1.47, "optB88-vdW": -1.51, "BEEF-vdW": -0.99}, "energy_per_area_in_rev-vdW-DF2_eV_per_nm²": -5.0, "change_of_work_function_eV": {"rev-vdW-DF2": -2.36, "r²SCAN+rVV10": -2.48, "optB88-vdW": -2.36, "BEEF-vdW": -2.3}, "work_function_of_the_clean_slab_eV": {"rev-vdW-DF2": 4.86, "r²SCAN+rVV10": 4.76, "optB88-vdW": 4.85, "BEEF-vdW": 4.79}, "tilt_of_each_tail_degrees": [59], "thickness_Å": 5.3, "gauche_bonds_within_the_cell's_tails": 0, "each_molecule's_bonds_to_the_face_Å": ["N–Mo 2.31"], "packings_relaxed_with_the_potential": 72, "DFT's_other_packings_above_it_eV_per_molecule": [0.01, 0.02]}], "between_the_densities": {"molecules_per_nm²_with_the_lowest_energy_per_molecule": {"rev-vdW-DF2": 3.58, "r²SCAN+rVV10": 3.58, "optB88-vdW": 3.58, "BEEF-vdW": 3.58}, "one_density_is_within_0.05_eV_of_the_lowest_in_every_method": true, "energy_of_each_added_molecule_eV": {"from 3.58 to 4.09 per nm²": {"rev-vdW-DF2": -0.6, "r²SCAN+rVV10": -0.6, "optB88-vdW": -0.8, "BEEF-vdW": -0.3}, "from 4.09 to 4.77 per nm²": {"rev-vdW-DF2": -1.3, "r²SCAN+rVV10": -1.3, "optB88-vdW": -1.4, "BEEF-vdW": -1.0}}, "note": "An added molecule's energy is a small difference between two layers, which magnifies their errors several times."}, "structure_of_one_layer": {"molecules_per_nm²": 4.77, "cell_Å": [[0.908, 5.134, 0.0], [-3.63, 2.567, 0.0], [0.0, 0.0, 36.0]], "atoms_Å": ["Mo -2.72 3.85 1.00 held", "Mo -1.82 5.13 3.22 held", "Mo -1.82 1.28 5.46", "Mo -0.89 2.57 7.57", "Mo 0.00 3.85 1.00 held", "Mo 0.00 0.00 3.22 held", "Mo -2.72 3.85 5.44", "Mo -1.81 5.12 7.57", "Mo -1.82 1.28 1.00 held", "Mo -0.91 2.57 3.22 held", "Mo 0.00 3.85 5.44", "Mo -0.02 0.02 7.71", "N -3.46 2.49 10.02", "C -4.38 3.17 10.94", "C -4.01 3.03 12.42", "C -2.69 3.71 12.80", "C -2.38 3.60 14.29", "H -3.46 1.47 10.18", "H -2.50 2.84 10.13", "H -5.39 2.76 10.74", "H -4.40 4.23 10.64", "H -4.83 3.47 13.03", "H -3.97 1.96 12.70", "H -2.74 4.77 12.50", "H -1.86 3.26 12.22", "H -3.16 4.10 14.90", "H -2.33 2.55 14.62", "H -1.41 4.08 14.54"]}, "run_times": ["rev-vdW-DF2 relaxation of a molecule in VASP, with the learned potential PET-MAD-S choosing the steps, 2 runs (16 atoms): 189 to 276 s each on 32 vCPUs (AMD EPYC).", "single points of a molecule in VASP, in rev-vdW-DF2, optB88-vdW, BEEF-vdW (16 atoms): 224 s on 32 vCPUs (AMD EPYC).", "single points of a molecule in VASP, in r²SCAN+rVV10 (16 atoms): 197 s on 32 vCPUs (Intel Xeon).", "search over packings with the learned potential PET-MAD-S and D3, 2 runs (28 to 32 atoms): 136 to 143 s each on 16 vCPUs (AMD EPYC).", "rev-vdW-DF2 relaxation in VASP, with the learned potential PET-MAD-S choosing the steps, 16 runs (12 to 32 atoms): 670 to 2,884 s each on 16 vCPUs (AMD EPYC, Intel Xeon).", "single points in VASP, in rev-vdW-DF2, optB88-vdW, BEEF-vdW, 11 runs (12 to 32 atoms): 1,659 to 5,323 s each on 16 vCPUs (AMD EPYC, Intel Xeon).", "single points in VASP, in r²SCAN+rVV10, 6 runs (12 to 60 atoms): 1,664 to 7,915 s each on 32 vCPUs (AMD EPYC).", "single points in VASP, in rev-vdW-DF2, with spin, 2 runs (28 to 32 atoms): 848 to 936 s each on 16 vCPUs (AMD EPYC).", "search over packings with the learned potential PET-MAD-S and D3 (60 atoms): 283 s on 32 vCPUs (Intel Xeon).", "rev-vdW-DF2 relaxation in VASP, with the learned potential PET-MAD-S choosing the steps, 3 runs (60 atoms): 2,611 to 10,730 s each on 32 vCPUs (AMD EPYC).", "single points in VASP, in rev-vdW-DF2, optB88-vdW, BEEF-vdW, 3 runs (60 atoms): 3,013 to 5,282 s each on 32 vCPUs (AMD EPYC).", "single points in VASP, in rev-vdW-DF2, with spin (60 atoms): 1,148 s on 32 vCPUs (AMD EPYC)."]}